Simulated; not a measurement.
{"series": "Diffusion of Mn along grain boundaries of Ir (fcc)", "what_changes": "the boundary", "about": "These values are gathered from the members' own records, and the series may have further members that aren't given here. A pair of members is compared in the methods that have both. The methods disagree on it if two put it in opposite orders, each by more than any stated margin, and it's otherwise too close to tell if one is within that margin. Signs are counted likewise. A percentage is null where the mean size is within the margin. Agreement between methods doesn't show that they're right.", "quantities": [{"quantity": "activation energy in the easiest direction, in eV", "methods_and_checks": ["r²SCAN forms and saddles in the DFT code, from a learned potential's search, with the other methods as single points on those structures, scaled to their own lattices. They're at 0 K, with one defect in a small periodic cell. Each activation energy counts from the lowest state in its own cell, so a boundary that binds the mover can have a higher one than the crystal and still carry more. H, B, C, N and O were made to travel only as interstitials. This sort missed its lab check, of activation energies in metals. Differences between guests in one metal were off by 0.41 eV, or 148% of their measured size. Differences between metals' self-diffusion were off by 0.50 eV, or 54% of their measured size. Most guests' measurements are of the triple product, which includes segregation, and were compared with the route's top over the guest in the perfect crystal. The median of three of our higher-energy boundaries stood for a polycrystal. Each was taken in its easiest direction, though a real polycrystal needs the harder ones too."], "members": [{"member": "Σ3 (111)[1-10] symmetric tilt boundary", "r²SCAN": 3.7, "PBEsol": 4.13, "RPBE": 3.5}, {"member": "Σ11 (113)[1-10] symmetric tilt boundary", "r²SCAN": 2.66, "PBEsol": 2.9, "RPBE": 2.48}, {"member": "Σ3 (112)[1-10] symmetric tilt boundary", "r²SCAN": 3.15, "PBEsol": 3.49, "RPBE": 2.94}, {"member": "Σ9 (221)[1-10] symmetric tilt boundary", "r²SCAN": 2.86, "PBEsol": 2.76, "RPBE": 2.59}, {"member": "Σ5 (001) twist boundary", "r²SCAN": 2.52, "PBEsol": 2.57, "RPBE": 2.23}, {"member": "Σ7 (321)[-111] symmetric tilt boundary", "r²SCAN": 2.65, "PBEsol": 2.74, "RPBE": 2.38}, {"member": "Σ9 (114)[1-10] symmetric tilt boundary", "r²SCAN": 2.66, "PBEsol": 2.9, "RPBE": 2.5}, {"member": "Σ5 (210)[001] symmetric tilt boundary", "r²SCAN": 2.72, "PBEsol": 2.46, "RPBE": 2.33}, {"member": "Σ5 (310)[001] symmetric tilt boundary", "r²SCAN": 2.27, "RPBE": 1.92}], "agreement": {"margin": 0.05, "RPBE against r²SCAN": {"on_each_member's_sign": {"agree": 9, "disagree": 0}, "on_each_pair's_order": {"agree": 30, "disagree": 2, "too_close_to_tell": 4}, "mean_difference": -0.258, "mean_absolute_difference_as_percent_of_the_mean_size": 9.2, "mean_absolute_difference_in_changes_between_members_as_percent_of_their_mean_size": 20.6}, "PBEsol against r²SCAN": {"on_each_member's_sign": {"agree": 8, "disagree": 0}, "on_each_pair's_order": {"agree": 18, "disagree": 6, "too_close_to_tell": 4}, "mean_difference": 0.129, "mean_absolute_difference_as_percent_of_the_mean_size": 7.6, "mean_absolute_difference_in_changes_between_members_as_percent_of_their_mean_size": 67.9}}}, {"quantity": "segregation energy of the lowest state, in eV (negative where it's bound)", "methods_and_checks": ["r²SCAN forms and saddles in the DFT code, from a learned potential's search, with the other methods as single points on those structures, scaled to their own lattices. They're at 0 K, with one defect in a small periodic cell. Each activation energy counts from the lowest state in its own cell, so a boundary that binds the mover can have a higher one than the crystal and still carry more. H, B, C, N and O were made to travel only as interstitials. This sort missed its lab check, of activation energies in metals. Differences between guests in one metal were off by 0.41 eV, or 148% of their measured size. Differences between metals' self-diffusion were off by 0.50 eV, or 54% of their measured size. Most guests' measurements are of the triple product, which includes segregation, and were compared with the route's top over the guest in the perfect crystal. The median of three of our higher-energy boundaries stood for a polycrystal. Each was taken in its easiest direction, though a real polycrystal needs the harder ones too."], "members": [{"member": "Σ3 (111)[1-10] symmetric tilt boundary", "r²SCAN": -0.13, "PBEsol": -0.1, "RPBE": -0.1}, {"member": "Σ11 (113)[1-10] symmetric tilt boundary", "r²SCAN": -0.11, "PBEsol": -0.05, "RPBE": -0.07}, {"member": "Σ3 (112)[1-10] symmetric tilt boundary", "r²SCAN": -0.07, "PBEsol": -0.02, "RPBE": -0.03}, {"member": "Σ9 (221)[1-10] symmetric tilt boundary", "r²SCAN": -0.14, "PBEsol": -0.07, "RPBE": -0.1}, {"member": "Σ5 (001) twist boundary", "r²SCAN": -0.18, "PBEsol": -0.11, "RPBE": -0.08}, {"member": "Σ7 (321)[-111] symmetric tilt boundary", "r²SCAN": -0.06, "PBEsol": -0.03, "RPBE": -0.03}, {"member": "Σ9 (114)[1-10] symmetric tilt boundary", "r²SCAN": -0.34, "PBEsol": -0.15, "RPBE": -0.21}, {"member": "Σ5 (210)[001] symmetric tilt boundary", "r²SCAN": -0.11, "PBEsol": -0.06, "RPBE": -0.06}, {"member": "Σ5 (310)[001] symmetric tilt boundary", "r²SCAN": -0.23, "RPBE": -0.1}], "agreement": {"margin": 0.05, "RPBE against r²SCAN": {"on_each_member's_sign": {"agree": 7, "disagree": 0, "too_close_to_tell": 2}, "on_each_pair's_order": {"agree": 14, "disagree": 0, "too_close_to_tell": 22}, "mean_difference": 0.0656, "mean_absolute_difference_as_percent_of_the_mean_size": 43.1, "mean_absolute_difference_in_changes_between_members_as_percent_of_their_mean_size": 46.9}, "PBEsol against r²SCAN": {"on_each_member's_sign": {"agree": 5, "disagree": 0, "too_close_to_tell": 3}, "on_each_pair's_order": {"agree": 10, "disagree": 0, "too_close_to_tell": 18}, "mean_difference": 0.0688, "mean_absolute_difference_as_percent_of_the_mean_size": 48.2, "mean_absolute_difference_in_changes_between_members_as_percent_of_their_mean_size": 53.1}}}, {"quantity": "activation energy in the easiest direction less the perfect crystal's, in eV", "methods_and_checks": ["r²SCAN forms and saddles in the DFT code, from a learned potential's search, with the other methods as single points on those structures, scaled to their own lattices. They're at 0 K, with one defect in a small periodic cell. Each activation energy counts from the lowest state in its own cell, so a boundary that binds the mover can have a higher one than the crystal and still carry more. H, B, C, N and O were made to travel only as interstitials. This sort missed its lab check, of activation energies in metals. Differences between guests in one metal were off by 0.41 eV, or 148% of their measured size. Differences between metals' self-diffusion were off by 0.50 eV, or 54% of their measured size. Most guests' measurements are of the triple product, which includes segregation, and were compared with the route's top over the guest in the perfect crystal. The median of three of our higher-energy boundaries stood for a polycrystal. Each was taken in its easiest direction, though a real polycrystal needs the harder ones too."], "members": [{"member": "Σ3 (111)[1-10] symmetric tilt boundary", "r²SCAN": -0.57, "PBEsol": -0.42, "RPBE": -0.48}, {"member": "Σ11 (113)[1-10] symmetric tilt boundary", "r²SCAN": -1.61, "PBEsol": -1.65, "RPBE": -1.51}, {"member": "Σ3 (112)[1-10] symmetric tilt boundary", "r²SCAN": -1.13, "PBEsol": -1.05, "RPBE": -1.04}, {"member": "Σ9 (221)[1-10] symmetric tilt boundary", "r²SCAN": -1.42, "PBEsol": -1.79, "RPBE": -1.4}, {"member": "Σ5 (001) twist boundary", "r²SCAN": -1.76, "PBEsol": -1.97, "RPBE": -1.75}, {"member": "Σ7 (321)[-111] symmetric tilt boundary", "r²SCAN": -1.63, "PBEsol": -1.8, "RPBE": -1.6}, {"member": "Σ9 (114)[1-10] symmetric tilt boundary", "r²SCAN": -1.62, "PBEsol": -1.64, "RPBE": -1.48}, {"member": "Σ5 (210)[001] symmetric tilt boundary", "r²SCAN": -1.56, "PBEsol": -2.08, "RPBE": -1.65}, {"member": "Σ5 (310)[001] symmetric tilt boundary", "r²SCAN": -2.01, "RPBE": -2.07}], "agreement": {"margin": 0.05, "RPBE against r²SCAN": {"on_each_member's_sign": {"agree": 9, "disagree": 0}, "on_each_pair's_order": {"agree": 30, "disagree": 1, "too_close_to_tell": 5}, "mean_difference": 0.0367, "mean_absolute_difference_as_percent_of_the_mean_size": 4.7, "mean_absolute_difference_in_changes_between_members_as_percent_of_their_mean_size": 20.0}, "PBEsol against r²SCAN": {"on_each_member's_sign": {"agree": 8, "disagree": 0}, "on_each_pair's_order": {"agree": 18, "disagree": 5, "too_close_to_tell": 5}, "mean_difference": -0.138, "mean_absolute_difference_as_percent_of_the_mean_size": 13.8, "mean_absolute_difference_in_changes_between_members_as_percent_of_their_mean_size": 66.6}}}, {"quantity": "activation energy of that mover's dilute flux in the easiest direction less the perfect crystal's, in eV (with the segregation energy counted)", "methods_and_checks": ["r²SCAN forms and saddles in the DFT code, from a learned potential's search, with the other methods as single points on those structures, scaled to their own lattices. They're at 0 K, with one defect in a small periodic cell. Each activation energy counts from the lowest state in its own cell, so a boundary that binds the mover can have a higher one than the crystal and still carry more. H, B, C, N and O were made to travel only as interstitials. This sort missed its lab check, of activation energies in metals. Differences between guests in one metal were off by 0.41 eV, or 148% of their measured size. Differences between metals' self-diffusion were off by 0.50 eV, or 54% of their measured size. Most guests' measurements are of the triple product, which includes segregation, and were compared with the route's top over the guest in the perfect crystal. The median of three of our higher-energy boundaries stood for a polycrystal. Each was taken in its easiest direction, though a real polycrystal needs the harder ones too."], "members": [{"member": "Σ3 (111)[1-10] symmetric tilt boundary", "r²SCAN": -0.71, "PBEsol": -0.52, "RPBE": -0.58}, {"member": "Σ11 (113)[1-10] symmetric tilt boundary", "r²SCAN": -1.72, "PBEsol": -1.7, "RPBE": -1.58}, {"member": "Σ3 (112)[1-10] symmetric tilt boundary", "r²SCAN": -1.2, "PBEsol": -1.07, "RPBE": -1.08}, {"member": "Σ9 (221)[1-10] symmetric tilt boundary", "r²SCAN": -1.56, "PBEsol": -1.86, "RPBE": -1.49}, {"member": "Σ5 (001) twist boundary", "r²SCAN": -1.94, "PBEsol": -2.08, "RPBE": -1.83}, {"member": "Σ7 (321)[-111] symmetric tilt boundary", "r²SCAN": -1.68, "PBEsol": -1.83, "RPBE": -1.63}, {"member": "Σ9 (114)[1-10] symmetric tilt boundary", "r²SCAN": -1.95, "PBEsol": -1.79, "RPBE": -1.69}, {"member": "Σ5 (210)[001] symmetric tilt boundary", "r²SCAN": -1.67, "PBEsol": -2.14, "RPBE": -1.71}, {"member": "Σ5 (310)[001] symmetric tilt boundary", "r²SCAN": -2.24, "RPBE": -2.16}], "agreement": {"margin": 0.05, "RPBE against r²SCAN": {"on_each_member's_sign": {"agree": 9, "disagree": 0}, "on_each_pair's_order": {"agree": 31, "disagree": 0, "too_close_to_tell": 5}, "mean_difference": 0.102, "mean_absolute_difference_as_percent_of_the_mean_size": 6.8, "mean_absolute_difference_in_changes_between_members_as_percent_of_their_mean_size": 17.8}, "PBEsol against r²SCAN": {"on_each_member's_sign": {"agree": 8, "disagree": 0}, "on_each_pair's_order": {"agree": 18, "disagree": 4, "too_close_to_tell": 6}, "mean_difference": -0.07, "mean_absolute_difference_as_percent_of_the_mean_size": 12.6, "mean_absolute_difference_in_changes_between_members_as_percent_of_their_mean_size": 61.5}}}]}